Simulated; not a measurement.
{"series": "Adsorption of the chlorosilanes on chlorinated α-Al₂O₃(0001), with 5.1 terminal Cl and 5.1 bridging OH per nm²", "what_changes": "the number of Cl", "about": "These values are gathered from the members' own records, and the series may have further members that aren't given here. A pair of members is compared in the methods that have both. The methods disagree on it if two put it in opposite orders, each by more than any stated margin, and it's otherwise too close to tell if one is within that margin. Signs are counted likewise. A percentage is null where the mean size is within the margin. Agreement between methods doesn't show that they're right.", "quantities": [{"quantity": "adsorption energy, in eV", "methods_and_checks": ["Plane-wave PAW DFT, with one adsorbate in a periodic slab's cell. A learned potential proposed the poses, r²SCAN+rVV10 relaxed the best, and the other functionals took its lowest structure, which they relaxed again on metals and left as it was elsewhere, so another form may be lower in them. Each value is for the lowest structure found in which the adsorbate stays whole, counted from the clean slab and the free adsorbate, and is negative for binding. A member that reacted in every start, or in effect in its lowest structure, is missing. Reactions weren't searched for and no barrier was calculated, so a member with no remark on a lower product may be only metastable too. Members can also differ in their cell, as each one's coverage shows, and unlike surfaces in their slab's thickness and in how fully they're ended."], "members": [{"member": "SiH4", "note": "0.7 per nm²; no bond to the surface; its class is unchecked against measurements", "r²SCAN+rVV10": -0.19, "rev-vdW-DF2": -0.16, "RPBE-D3": -0.15, "HSE06-D3": -0.27, "ωB97M-V": -0.25}, {"member": "SiH2Cl2", "note": "0.7 per nm²; no bond to the surface; its class is unchecked against measurements", "r²SCAN+rVV10": -0.2, "rev-vdW-DF2": -0.18, "RPBE-D3": -0.2, "HSE06-D3": -0.27, "ωB97M-V": -0.22}, {"member": "SiCl4", "note": "0.7 per nm²; no bond to the surface; its class is unchecked against measurements", "r²SCAN+rVV10": -0.23, "rev-vdW-DF2": -0.21, "RPBE-D3": -0.24, "HSE06-D3": -0.32, "ωB97M-V": -0.26}], "agreement": {"margin": 0.05, "all methods": {"on_each_member's_sign": {"agree": 3, "disagree": 0}, "on_each_pair's_order": {"agree": 0, "disagree": 0, "too_close_to_tell": 3}}, "rev-vdW-DF2 against r²SCAN+rVV10": {"on_each_member's_sign": {"agree": 3, "disagree": 0}, "on_each_pair's_order": {"agree": 0, "disagree": 0, "too_close_to_tell": 3}, "mean_difference": 0.0233, "mean_absolute_difference_as_percent_of_the_mean_size": 11.3, "mean_absolute_difference_in_changes_between_members_as_percent_of_their_mean_size": null}, "RPBE-D3 against r²SCAN+rVV10": {"on_each_member's_sign": {"agree": 3, "disagree": 0}, "on_each_pair's_order": {"agree": 0, "disagree": 0, "too_close_to_tell": 3}, "mean_difference": 0.01, "mean_absolute_difference_as_percent_of_the_mean_size": 8.1, "mean_absolute_difference_in_changes_between_members_as_percent_of_their_mean_size": null}, "HSE06-D3 against r²SCAN+rVV10": {"on_each_member's_sign": {"agree": 3, "disagree": 0}, "on_each_pair's_order": {"agree": 0, "disagree": 0, "too_close_to_tell": 3}, "mean_difference": -0.08, "mean_absolute_difference_as_percent_of_the_mean_size": 38.7, "mean_absolute_difference_in_changes_between_members_as_percent_of_their_mean_size": null}, "ωB97M-V against r²SCAN+rVV10": {"on_each_member's_sign": {"agree": 3, "disagree": 0}, "on_each_pair's_order": {"agree": 0, "disagree": 0, "too_close_to_tell": 3}, "mean_difference": -0.0367, "mean_absolute_difference_as_percent_of_the_mean_size": 17.7, "mean_absolute_difference_in_changes_between_members_as_percent_of_their_mean_size": null}}}]}